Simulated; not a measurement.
{"subject": "Diffusion of the Si interstitial along the coincidence interface of tetragonal WSi2(110) with Si-terminated 3C-SiC(111)", "series": ["Interstitials diffusing along the coincidence interface of tetragonal WSi2(110) with Si-terminated 3C-SiC(111), in which the moving element changes", "Diffusion of the Si interstitial along interfaces of WSi2 (C11b), in which the liner or cap changes"], "method": "Plane-wave PAW r²SCAN, at a cutoff of 390 eV, with no spin–orbit coupling, zero-point energy, tunnelling or entropy. The periodic cell has 144 sites and one defect, 9.0 Å from its images. Its size is fixed, as are the atoms at its second interface, 13.6 Å away through the WSi2 and 10.5 Å on the other side. The perfect crystal's cell has 81 sites, and meshes that are about as dense. The perfect crystal's lowest form was also relaxed in r²SCAN in a cell of 432 sites. That changes its lowest energy by -0.65 eV in r²SCAN, -0.46 eV in PBEsol and -0.41 eV in RPBE, and the segregation energies count from there. The perfect crystal's barriers are still the smaller cell's. A learned potential proposed the defect's forms and the hops between them, some of several atoms at once, from 4.5 Å into the WSi2, where heights are negative, to 1.0 Å beyond the interface. Any Si site of the SiC in that zone counted as the wire's do. An optimiser of ours then relaxed on r²SCAN's forces the forms that might be lowest, and the forms and saddles of the lowest routes, aiming at 0.03 eV/Å, on 6 k-points and with a Gaussian smearing of 0.25 eV. Those runs had no spin. Each relaxed hop was traced from end to end, in steps that move no atom by more than about 1 Å, so a short one may have no points but its ends and its top. No frequencies were calculated. Each energy is a single point on 35 k-points, with a search for lower electronic states, extrapolated from a smearing of 0.15 eV. There the program solves a few k-points and interpolates to the rest, and the search's trials take a coarser mesh. The other methods are such single points on r²SCAN's deciding structures, on 35 k-points, scaled to their own volume of WSi2: PBEsol (390 eV, lengths × 0.9988) and RPBE (390 eV, lengths × 1.011). Lengths, charges and moments are r²SCAN's. A route is a chain of hops that carries the defect on without end, at least partly along the named direction, and its migration barrier is its highest point over that defect's lowest form. Forms with Si on the other element's site, beside an extra atom of that, were sought too, and a barrier counts from one if it's lowest. Hops to them weren't sought systematically, though any that turned up count, and that atom wasn't followed away. The clean interface has the crystal's composition, and a strongly bound defect may mean that a real one doesn't. Each migration barrier counts from the lowest state in its own cell, so where the interface binds the mover it can have a higher one than the crystal and still carry more.", "known_errors": "In random cases without a gap, a second search, twice as hard and on another potential, changed the easiest direction's value by 0.03 eV on average (2% of the mean value), and by over 0.1 eV in 4 of 32, and the other direction's by 0.02 eV on average (1% of the mean value), and by over 0.1 eV in 3 of 32. In tests, mostly of metals' grain boundaries, a new search in a cell of about twice the area changed the easiest direction's value by 0.15 eV on average (8% of the mean value), and by over 0.1 eV in 7 of 12, and the other direction's by 0.13 eV on average (6% of the mean value), and by over 0.1 eV in 3 of 11. One ordered boundary or interface at 0 K isn't a real one, which is more disordered and has many routes. In MoSi2 and WSi2 a defect's energy can converge slowly with the cell's size. So a weak binding's sign may differ at a lower coverage. ", "lab_check": "This sort missed its lab check, of activation energies along wires' interfaces. Differences between liners or caps were off by 0.39 eV, or 128% of their measured size. Real liners and caps are often amorphous, and ours are crystals.", "clean_interface": {"method": "r²SCAN", "surface_cells_of_wire_and_partner": [4, 9], "angle_between_their_shortest_lattice_vectors_deg": 0.2, "wire_strain_percent": 0, "partner_principal_strains_percent": [-1.7, -2.5], "wire_thickness_A": 13.6, "partner_thickness_A": 10.5, "wire_atoms_in_a_full_layer": 12, "wire_atoms_added_at_the_interface": 0, "wires_outer_layers": [{"atoms": 12, "spacing_from_the_partners_first_layer_A": 2.44}], "pairs_across_the_interface": {"Si-C": {"shortest_A": 3.12}, "Si-Si": {"shortest_A": 2.34, "within_2.66_A": {"pairs_per_nm2": 2.8, "mean_A": 2.35}}, "W-C": {"shortest_A": 3.35}, "W-Si": {"shortest_A": 2.52, "within_3.28_A": {"pairs_per_nm2": 9.9, "mean_A": 2.79}}}, "work_of_separation_J_m2": 3.45, "work_of_parting_one_layer_within_the_wire_J_m2": 3.96, "found_by": "learned potentials' searches over translations and the number of the wire's formula units, with the lowest forms relaxed in r²SCAN. The orientation and termination were chosen, and the interface was kept sharp."}, "in_the_perfect_crystal": [{"defect": "the Si interstitial", "searched": {"PET-MAD": {"starts": 91, "forms": 2, "paths": 101}, "r²SCAN": {"forms": 1, "paths": 1, "further_tops_looked_at": 4}}, "forms": [{"form": "A", "atoms_between_sites": ["Si"], "Si_atom_farthest_off_a_site": {"neighbours_A": {"Si": [2.17, 2.17, 2.17, 2.17], "W": [2.53, 2.53, 2.53, 2.53]}, "next_atom_beyond_those_A": 3.62, "Voronoi_volume_A3": 10.6, "from_the_nearest_Si_site_A": 1.74}, "host_atoms_well_off_their_sites": 1, "over_the_lowest_form_eV": {"r²SCAN": 0.0}}], "main_hops": [{"hop": 1, "between_forms": ["A", "A"], "atoms_that_move_A": [["Si", 1.36], ["Si", 1.36]], "Si_at_the_top": {"neighbours_A": {"Si": [2.22, 2.23, 2.23, 2.34], "W": [2.41, 2.41, 2.52]}, "next_atom_beyond_those_A": 3.05, "Voronoi_volume_A3": 11.7}, "top_over_its_two_ends_eV": {"r²SCAN": [0.44, 0.44]}, "top_over_the_lowest_form_eV": {"r²SCAN": 0.44}}], "lowest_route_in_any_direction": {"hops_in_a_repeat": 1, "repeat_A": 3.21, "highest_hop": 1, "migration_barrier_eV": {"r²SCAN": 0.44, "PBEsol": 0.43, "RPBE": 0.4}}}], "at_the_interface": [{"defect": "the Si interstitial", "searched": {"PET-MAD": {"starts": 334, "forms": 26, "paths": 583}, "r²SCAN": {"forms": 8, "paths": 6, "further_tops_looked_at": 3}}, "forms": [{"form": "A", "atoms_between_sites": ["Si"], "Si_atom_farthest_off_a_site": {"height_A": -0.15, "neighbours_A": {"Si": [2.13, 2.19, 2.19]}, "next_atom_beyond_those_A": 2.51, "Voronoi_volume_A3": 12.0, "from_the_nearest_Si_site_A": 1.5}, "host_atoms_well_off_their_sites": 1, "over_the_lowest_form_eV": {"r²SCAN": 0.0}}, {"form": "B", "atoms_between_sites": ["Si", "Si"], "Si_atom_farthest_off_a_site": {"height_A": -0.15, "neighbours_A": {"C": [1.96], "Si": [2.18, 2.21, 2.34, 2.41, 2.62], "W": [2.36]}, "next_atom_beyond_those_A": 2.95, "Voronoi_volume_A3": 11.7, "from_the_nearest_Si_site_A": 1.43}, "host_atoms_well_off_their_sites": 2, "over_the_lowest_form_eV": {"r²SCAN": 0.03}}, {"form": "C", "atoms_between_sites": ["Si"], "Si_atom_farthest_off_a_site": {"height_A": -0.08, "neighbours_A": {"Si": [2.13, 2.16, 2.23]}, "next_atom_beyond_those_A": 2.49, "Voronoi_volume_A3": 12.0, "from_the_nearest_Si_site_A": 1.51}, "host_atoms_well_off_their_sites": 1, "over_the_lowest_form_eV": {"r²SCAN": 0.55}}, {"form": "D", "atoms_between_sites": ["Si", "Si"], "Si_atom_farthest_off_a_site": {"height_A": -2.08, "neighbours_A": {"Si": [2.22, 2.24, 2.26, 2.28], "W": [2.41, 2.46, 2.54, 2.87]}, "next_atom_beyond_those_A": 3.28, "Voronoi_volume_A3": 11.5, "from_the_nearest_Si_site_A": 1.42}, "host_atoms_well_off_their_sites": 2, "over_the_lowest_form_eV": {"r²SCAN": 0.62}}, {"form": "E", "atoms_between_sites": ["Si", "Si"], "Si_atom_farthest_off_a_site": {"height_A": -2.24, "neighbours_A": {"Si": [2.2, 2.21, 2.23, 2.25], "W": [2.44, 2.45, 2.53, 2.67]}, "next_atom_beyond_those_A": 3.5, "Voronoi_volume_A3": 11.0, "from_the_nearest_Si_site_A": 1.59}, "host_atoms_well_off_their_sites": 1, "over_the_lowest_form_eV": {"r²SCAN": 0.83}}, {"form": "F", "atoms_between_sites": ["Si", "Si"], "Si_atom_farthest_off_a_site": {"height_A": -2.24, "neighbours_A": {"Si": [2.2, 2.21, 2.23, 2.25], "W": [2.44, 2.45, 2.53, 2.67]}, "next_atom_beyond_those_A": 3.5, "Voronoi_volume_A3": 11.0, "from_the_nearest_Si_site_A": 1.59}, "host_atoms_well_off_their_sites": 1, "over_the_lowest_form_eV": {"r²SCAN": 0.83}}], "main_hops": [{"hop": 1, "between_forms": ["C", "B"], "atoms_that_move_A": [["Si", 1.84], ["Si", 1.44], ["Si", 1.35]], "Si_at_the_top": {"height_A": -1.84, "neighbours_A": {"Si": [2.15, 2.25, 2.28, 2.52], "W": [2.4, 2.46, 2.51]}, "next_atom_beyond_those_A": 3.03, "Voronoi_volume_A3": 12.3}, "top_over_its_two_ends_eV": {"r²SCAN": [0.16, 0.68]}, "top_over_the_lowest_form_eV": {"r²SCAN": 0.72}}, {"hop": 2, "between_forms": ["B", "F"], "atoms_that_move_A": [["Si", 1.61], ["Si", 1.42]], "Si_at_the_top": {"height_A": -0.52, "neighbours_A": {"Si": [2.22, 2.23, 2.25], "W": [2.47, 2.56]}, "next_atom_beyond_those_A": 2.88, "Voronoi_volume_A3": 13.6, "Bader_charge_e": -0.35}, "top_over_its_two_ends_eV": {"r²SCAN": [0.9, 0.1]}, "top_over_the_lowest_form_eV": {"r²SCAN": 0.93}}, {"hop": 3, "between_forms": ["A", "E"], "atoms_that_move_A": [["Si", 1.48], ["Si", 1.33]], "Si_at_the_top": {"height_A": -0.55, "neighbours_A": {"Si": [2.26, 2.27, 2.42, 2.54, 2.77, 2.83], "W": [2.48, 2.66]}, "next_atom_beyond_those_A": 2.92, "Voronoi_volume_A3": 13.6}, "top_over_its_two_ends_eV": {"r²SCAN": [1.03, 0.2]}, "top_over_the_lowest_form_eV": {"r²SCAN": 1.03}}], "lowest_route_along_[-111]": {"hops_in_a_repeat": 5, "repeat_A": {"[-111]": 4.57, "the normal to [-111]": 7.85}, "highest_hop": 3, "migration_barrier_eV": {"r²SCAN": 1.03, "PBEsol": 1.02, "RPBE": 0.96}}, "lowest_route_along_the_normal_to_[-111]": {"hops_in_a_repeat": 5, "repeat_A": {"[-111]": 4.57, "the normal to [-111]": 7.85}, "highest_hop": 3, "migration_barrier_eV": {"r²SCAN": 1.03, "PBEsol": 1.02, "RPBE": 0.96}}}], "result": {"in the perfect crystal": {"migration_barrier_eV": {"r²SCAN": 0.44, "PBEsol": 0.43, "RPBE": 0.4}}, "along [-111]": {"migration_barrier_eV": {"r²SCAN": 1.03, "PBEsol": 1.02, "RPBE": 0.96}}, "along the normal to [-111]": {"migration_barrier_eV": {"r²SCAN": 1.03, "PBEsol": 1.02, "RPBE": 0.96}}, "segregation_energy_eV_negative_if_bound": {"r²SCAN": -3.55, "PBEsol": -3.44, "RPBE": -3.34}, "easiest_top_over_the_lowest_state_in_the_perfect_crystal_eV": {"r²SCAN": -2.52, "PBEsol": -2.43, "RPBE": -2.39}, "easiest_direction_less_the_perfect_crystal_eV": {"r²SCAN": 0.59, "PBEsol": 0.58, "RPBE": 0.55}, "agreement": "The methods agree on the sign. In r²SCAN, PBEsol and RPBE the migration barrier is higher along the interface. They span 0.04 eV, or 7% of the largest.", "with_the_segregation_energy_counted": {"about": "That difference plus the segregation energy is the change in the activation energy of the flux that this defect carries, while it's dilute and in equilibrium with the perfect crystal. A strongly bound one soon fills its sites, and then gains less. Another defect may carry more.", "easiest_direction_less_the_perfect_crystal_eV": {"r²SCAN": -2.96, "PBEsol": -2.86, "RPBE": -2.79}, "agreement": "The methods agree on the sign. In r²SCAN, PBEsol and RPBE that flux has a lower activation energy along the interface. They span 0.17 eV, or 6% of the largest."}, "log10_rates": {"about": "The common logarithm of (kT/h) exp(−E/kT), per second, with that migration barrier as E. The prefactor is assumed, and entropies and correlation are left out, so it may be off by a few powers of ten. It's for a defect that is already there.", "at_100_C": {"easiest direction": {"r²SCAN": -1.0, "PBEsol": -0.9, "RPBE": -0.1, "spread": 0.9}, "perfect crystal": {"r²SCAN": 6.9, "PBEsol": 7.1, "RPBE": 7.5, "spread": 0.6}}, "at_400_C": {"easiest direction": {"r²SCAN": 5.4, "PBEsol": 5.5, "RPBE": 6.0, "spread": 0.6}, "perfect crystal": {"r²SCAN": 9.9, "PBEsol": 9.9, "RPBE": 10.2, "spread": 0.3}}}}, "structures": {"of": "the Si interstitial, at the interface, relaxed in r²SCAN", "cell_A": [[9.0288, 0.0, 0.0], [4.4595, 7.8506, 0.0], [-0.4558, -0.2653, 24.1476]], "interface_at_z_A": 12.07, "symbols": "W W W W C C C C C C C C C Si Si Si Si Si Si Si Si Si Si Si Si Si Si Si Si Si W W W W W W W W W W W W W W W W W W W W C C C C C C C C C C C C C C C C C C C C C C C C C C C Si Si Si Si Si Si Si Si Si Si Si Si Si Si Si Si Si Si Si Si Si Si Si Si Si Si Si Si Si Si Si Si Si Si Si Si Si Si Si Si Si Si Si Si Si Si Si Si Si Si Si Si Si Si Si Si Si Si Si Si Si Si Si Si Si Si Si Si", "lowest_form_A": [[4.33, 6.92, 23.63], [8.86, 6.91, 23.81], [2.11, 2.98, 23.67], [6.63, 2.96, 23.63], [2.96, 1.75, 21.63], [5.84, 6.93, 21.57], [4.42, 4.32, 21.44], [8.98, 1.72, 21.37], [11.99, 6.95, 21.57], [10.49, 4.32, 21.63], [5.99, 1.76, 21.57], [8.92, 6.94, 21.58], [7.39, 4.27, 21.57], [2.11, 0.34, 23.69], [8.91, 1.68, 23.25], [6.67, 0.38, 23.74], [4.36, 1.64, 23.59], [4.37, 4.3, 23.32], [11.08, 5.6, 23.59], [8.84, 4.28, 23.69], [6.62, 5.6, 23.7], [4.47, 2.59, 20.88], [2.95, -0.04, 21.0], [5.92, 5.2, 20.88], [1.47, 2.6, 20.88], [-0.06, -0.04, 20.83], [2.94, 5.22, 20.88], [7.45, 2.58, 20.83], [5.97, -0.03, 20.99], [8.93, 5.2, 21.0], [5.93, 5.21, 1.76], [10.45, 5.22, 1.78], [3.71, 1.29, 1.78], [8.23, 1.29, 1.78], [7.08, 3.26, 4.0], [2.56, 3.26, 3.99], [9.31, 7.19, 4.02], [4.79, 7.18, 4.0], [8.22, 1.3, 6.23], [3.71, 1.31, 6.24], [10.45, 5.23, 6.24], [5.93, 5.24, 6.23], [4.78, 7.2, 8.45], [9.32, 7.2, 8.5], [2.56, 3.28, 8.45], [7.08, 3.26, 8.46], [5.93, 5.18, 10.6], [10.47, 5.3, 10.79], [3.71, 1.31, 10.75], [8.22, 1.36, 10.75], [7.48, 4.32, 13.85], [5.96, 1.72, 13.96], [8.96, 6.93, 14.01], [4.41, 4.31, 13.82], [3.01, 1.69, 14.21], [5.93, 6.95, 13.89], [10.46, 4.32, 14.1], [8.91, 1.69, 14.2], [11.93, 6.92, 13.98], [7.44, 6.06, 16.48], [5.94, 3.46, 16.43], [4.49, 0.81, 16.58], [4.43, 6.05, 16.44], [2.96, 3.47, 16.54], [1.46, 0.82, 16.56], [10.44, 6.08, 16.55], [8.94, 3.47, 16.55], [7.43, 0.81, 16.54], [2.95, -0.04, 19.09], [5.93, 5.2, 18.99], [4.46, 2.57, 19.01], [-0.06, -0.05, 18.97], [2.92, 5.21, 19.01], [1.45, 2.59, 19.01], [5.98, -0.04, 19.1], [8.93, 5.19, 19.08], [7.44, 2.58, 18.97], [8.18, 6.52, 1.79], [5.89, 7.84, 1.72], [3.69, 6.52, 1.7], [10.44, 7.84, 1.79], [5.96, 2.62, 1.7], [3.68, 3.9, 1.67], [1.45, 2.6, 1.67], [8.2, 3.88, 1.72], [9.33, 4.57, 3.98], [7.05, 5.87, 3.98], [4.82, 4.57, 3.97], [11.57, 5.87, 3.98], [7.11, 0.65, 3.98], [4.83, 1.95, 3.98], [2.59, 0.65, 3.98], [9.34, 1.95, 3.99], [1.44, 2.62, 6.23], [8.19, 3.92, 6.24], [5.96, 2.62, 6.24], [3.68, 3.92, 6.21], [3.67, 6.54, 6.23], [5.97, -0.0, 6.26], [8.2, 6.55, 6.25], [1.45, -0.01, 6.23], [2.61, 0.69, 8.47], [9.32, 1.95, 8.48], [7.1, 0.66, 8.57], [4.84, 1.96, 8.53], [4.79, 4.57, 8.46], [11.57, 5.91, 8.54], [9.32, 4.61, 8.5], [7.08, 5.87, 8.48], [8.24, 6.52, 10.81], [1.6, -0.29, 10.48], [3.71, 6.55, 10.81], [5.98, 0.06, 11.02], [5.95, 2.62, 10.76], [3.67, 3.92, 10.77], [1.47, 1.34, 11.93], [8.12, 3.96, 10.78], [9.05, 5.2, 13.29], [7.51, 2.51, 13.29], [5.98, -0.03, 13.37], [5.94, 5.19, 13.15], [4.4, 2.5, 13.28], [3.04, 0.02, 13.38], [2.83, 5.19, 13.25], [1.44, 2.54, 13.77], [-0.1, 0.02, 13.36], [8.94, 6.94, 15.89], [7.46, 4.32, 15.8], [5.96, 1.7, 15.86], [5.93, 6.95, 15.83], [4.43, 4.32, 15.76], [2.99, 1.7, 16.01], [11.94, 6.93, 15.87], [10.46, 4.33, 15.96], [8.94, 1.7, 16.01], [4.47, 0.81, 18.45], [7.44, 6.07, 18.4], [5.94, 3.46, 18.33], [1.46, 0.83, 18.42], [4.42, 6.06, 18.34], [2.96, 3.47, 18.39], [7.44, 0.82, 18.4], [10.43, 6.08, 18.44], [8.95, 3.46, 18.41], [1.3, 2.94, 10.52]], "top_of_the_easiest_route_A": [[4.33, 6.92, 23.63], [8.86, 6.91, 23.81], [2.11, 2.98, 23.67], [6.63, 2.96, 23.63], [2.96, 1.75, 21.63], [5.84, 6.93, 21.57], [4.42, 4.32, 21.44], [8.98, 1.72, 21.37], [11.99, 6.95, 21.57], [10.49, 4.32, 21.63], [5.99, 1.76, 21.57], [8.92, 6.94, 21.58], [7.39, 4.27, 21.57], [2.11, 0.34, 23.69], [8.91, 1.68, 23.25], [6.67, 0.38, 23.74], [4.36, 1.64, 23.59], [4.37, 4.3, 23.32], [11.08, 5.6, 23.59], [8.84, 4.28, 23.69], [6.62, 5.6, 23.7], [4.47, 2.59, 20.88], [2.95, -0.04, 21.0], [5.92, 5.2, 20.88], [1.47, 2.6, 20.88], [-0.06, -0.04, 20.83], [2.94, 5.22, 20.88], [7.45, 2.58, 20.83], [5.97, -0.03, 20.99], [8.93, 5.2, 21.0], [5.93, 5.22, 1.76], [10.45, 5.22, 1.78], [3.71, 1.29, 1.78], [8.23, 1.3, 1.79], [7.08, 3.27, 4.01], [2.57, 3.27, 4.0], [9.31, 7.2, 4.03], [4.79, 7.19, 4.0], [8.22, 1.32, 6.26], [3.72, 1.33, 6.22], [10.46, 5.25, 6.26], [5.93, 5.24, 6.22], [4.81, 7.23, 8.48], [9.28, 7.22, 8.52], [2.58, 3.33, 8.5], [7.08, 3.26, 8.48], [5.97, 5.22, 10.64], [10.53, 5.26, 10.8], [3.75, 1.39, 10.77], [8.15, 1.37, 10.76], [7.46, 4.28, 13.89], [5.95, 1.7, 13.97], [8.94, 6.95, 14.06], [4.39, 4.28, 13.84], [2.95, 1.68, 14.1], [5.93, 6.88, 14.0], [10.46, 4.29, 14.08], [8.96, 1.68, 14.1], [11.93, 6.91, 13.97], [7.44, 6.04, 16.52], [5.93, 3.45, 16.44], [4.47, 0.82, 16.56], [4.41, 6.04, 16.47], [2.95, 3.45, 16.52], [1.45, 0.81, 16.54], [10.44, 6.06, 16.55], [8.94, 3.45, 16.53], [7.44, 0.81, 16.51], [2.94, -0.04, 19.08], [5.93, 5.19, 19.0], [4.45, 2.57, 19.01], [-0.06, -0.05, 18.97], [2.91, 5.2, 19.01], [1.45, 2.58, 19.01], [5.97, -0.04, 19.09], [8.94, 5.18, 19.09], [7.44, 2.57, 18.96], [8.18, 6.53, 1.79], [5.89, 7.84, 1.72], [3.69, 6.52, 1.7], [10.44, 7.84, 1.79], [5.96, 2.62, 1.7], [3.68, 3.91, 1.67], [1.45, 2.61, 1.67], [8.2, 3.88, 1.72], [9.34, 4.58, 3.99], [7.05, 5.88, 3.98], [4.81, 4.58, 3.96], [11.57, 5.88, 3.99], [7.12, 0.66, 4.0], [4.83, 1.96, 3.96], [2.59, 0.66, 3.98], [9.34, 1.96, 3.99], [1.44, 2.65, 6.24], [8.21, 3.92, 6.24], [5.97, 2.62, 6.24], [3.68, 3.94, 6.25], [3.68, 6.56, 6.27], [5.97, 0.01, 6.29], [8.21, 6.57, 6.23], [1.44, -0.0, 6.21], [2.52, 0.91, 8.28], [9.32, 1.99, 8.6], [7.1, 0.65, 8.58], [4.85, 1.97, 8.55], [4.8, 4.6, 8.48], [11.56, 5.95, 8.57], [9.38, 4.6, 8.55], [7.13, 5.71, 8.33], [8.37, 6.28, 11.3], [2.47, -0.55, 9.93], [3.76, 6.6, 10.81], [5.98, 0.03, 11.01], [5.96, 2.67, 10.8], [3.72, 3.95, 10.76], [1.34, 0.57, 11.53], [8.21, 3.9, 10.7], [9.0, 5.2, 13.44], [7.5, 2.48, 13.27], [5.97, -0.04, 13.39], [5.92, 5.16, 13.19], [4.39, 2.48, 13.26], [2.96, -0.03, 13.39], [2.83, 5.18, 13.26], [1.44, 2.54, 13.49], [-0.05, -0.03, 13.41], [8.94, 6.94, 15.93], [7.45, 4.3, 15.83], [5.95, 1.7, 15.86], [5.93, 6.91, 15.88], [4.42, 4.3, 15.78], [2.96, 1.69, 15.94], [11.93, 6.92, 15.87], [10.46, 4.31, 15.94], [8.96, 1.69, 15.94], [4.46, 0.82, 18.44], [7.44, 6.06, 18.42], [5.94, 3.45, 18.34], [1.45, 0.82, 18.4], [4.42, 6.06, 18.35], [2.95, 3.46, 18.38], [7.45, 0.82, 18.38], [10.43, 6.07, 18.44], [8.95, 3.45, 18.4], [1.46, 2.8, 11.06]]}, "run_times": ["search for forms and paths on the learned potential PET-MAD (145 atoms): 4,738 s on 16 vCPUs (AMD EPYC).", "r²SCAN relaxations of forms, paths and saddles in the DFT code, 17 runs (82 to 145 atoms): 61 to 1,351 s each on 8 vCPUs (AMD EPYC, Intel Xeon).", "search for forms and paths on the learned potential PET-MAD, 8 runs (82 to 145 atoms): 2 to 1,524 s each on 8 vCPUs (AMD EPYC, Intel Xeon).", "r²SCAN single point, with a search for lower electronic states, in the DFT code, 10 runs (144 to 145 atoms): 23 to 33 s each on one H200.", "PBEsol stresses of the perfect crystal, for its lattice, in the DFT code (3 atoms): 22 s on 16 vCPUs (AMD EPYC).", "PBEsol single point, with a search for lower electronic states, in the DFT code, 4 runs (144 to 145 atoms): 17 to 19 s each on one H200.", "RPBE stresses of the perfect crystal, for its lattice, in the DFT code (3 atoms): 25 s on 16 vCPUs (AMD EPYC).", "RPBE single point, with a search for lower electronic states, in the DFT code, 4 runs (144 to 145 atoms): 18 to 27 s each on one H200.", "r²SCAN single point, with a search for lower electronic states, in the DFT code, 5 runs (81 to 82 atoms): 164 to 336 s each on 8 vCPUs (AMD EPYC, Intel Xeon).", "PBEsol single point, with a search for lower electronic states, in the DFT code, 5 runs (81 to 82 atoms): 87 to 148 s each on 8 vCPUs (AMD EPYC, Intel Xeon).", "RPBE single point, with a search for lower electronic states, in the DFT code, 5 runs (81 to 82 atoms): 87 to 160 s each on 8 vCPUs (AMD EPYC).", "r²SCAN relaxation (82 atoms): 42 s on 8 vCPUs (AMD EPYC).", "r²SCAN relaxation (433 atoms): 20 s on one H100.", "r²SCAN single point, with a search for lower electronic states, in the DFT code, 2 runs (432 to 433 atoms): 40 to 51 s each on one H100.", "PBEsol single point, with a search for lower electronic states, in the DFT code, 2 runs (432 to 433 atoms): 28 to 29 s each on one H100.", "RPBE single point, with a search for lower electronic states, in the DFT code, 2 runs (432 to 433 atoms): 20 to 31 s each on one H100."]}